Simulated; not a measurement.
{"material": "P6₂22 NbGe₂(10-10) on F-43m SiGe(110)", "family": "metals on semiconductors and insulators", "design": {"substrate": "SiGe", "film": "NbGe2", "fit": 1}, "method": "One abrupt interface between two stoichiometric slabs in vacuum, at 0 K, with the film strained to the substrate. Indices are on the axes of each space group's standard setting. Each crystal was relaxed beforehand in r²SCAN+rVV10 in VASP. The learned potential PET-MAD ranked its faces and endings, and with D3 chose the arrangement, and but for magnetic metals and some other magnets set the film's thinning and inner displacements and each slab's far face, which DFT holds as they are. r²SCAN+rVV10 in our DFT code (PAW, 480 eV, dipole correction) relaxed up to 6 Å on each side of the interface, and the same atoms of each slab alone, for up to three pairs of endings. The values are those of the pair with the highest work of separation less the cost of its two cuts, which is the potential's less what the bare slabs gain in DFT. Band edges are those of the unstrained bulk crystals in HSE06, plus any spin–orbit shift from r²SCAN in VASP, lined up by the atoms' potentials in each slab's middle, and followed to the interface along any field there.", "check_against_measurements": {"summary": "The barriers were compared with published measurements on 249 pairs, whatever face was measured and with a pair's two barriers related by its measured gap, and were 0.45 eV off for electrons and 0.53 for holes (root mean square), with the largest misses on wide gaps. Their differences between two substrates under one metal beat predicting none, though for electrons only narrowly without the gaps of over 5 eV, but those between two metals on one substrate didn't: they were 0.44 eV off against 0.38, though 70% of those measured at 0.2 eV or more had the right sign. The works were compared with those of 62 pairs, mostly from liquid drops on ceramics or glass and then raised by 28% (the median by which the solid metals' calculated surface energies exceed their liquids' measured surface tensions), and were 0.76 J/m² too high on average, most of all on nitrides, SiC and diamond, and their differences were worse than predicting none (1.04 against 0.54 J/m²). The dipole is unchecked. Where two metals' barriers were calculated to differ by 0.65 eV or more, the measured difference was typically a third of that, so a ranking of metals is the calculation's, and may not hold in real contacts. The 25 electron barriers that were calculated at 0.6 eV or less, with 1.5 eV or more for holes, were 0.5 eV too low on average. About a fifth of the library was added after this comparison: most of its magnets, ordered alloys and semimetals, every crystal of over 24 atoms, and those with Pr, Nd or a noble gas. Eleven electron barriers with those metals, seven of them Cr's, were then 0.77 eV off, or 0.43 without Cr on BN, which was 2.2 eV too low. Three more were stopped unfinished.", "properties": {"electron barrier": {"bar": "missed, with an error in a change of substrate of 0.63 eV, against a bar of 0.40 and 1.31 for predicting no change", "least_change_taken_as_resolved": "0.65 eV"}, "hole barrier": {"bar": "missed, with an error in a change of substrate of 0.80 eV, against a bar of 0.40 and 1.71 for predicting no change", "least_change_taken_as_resolved": "0.8 eV"}}, "failed": {"a barrier's change between two metals on one substrate": "an error of 0.44 eV, against a bar of 0.40 and 0.38 for predicting no change", "work of separation": "an error in a change of 1.04 J/m², against a bar of 0.45 and 0.54 for predicting no change"}}, "known_limit": "Against measurements of liquid metals on crystals with a gap, this method's works of separation did worse than predicting no change. They are those of ideal, clean faces, and can be many times the measured ones, above all on diamond, SiC and nitrides. Our DFT code often warns that a k-mesh, which is shifted off Γ, lacks the crystal's symmetry. For 107 bulk crystals with that warning, the HSE06 gaps were within 0.1 eV of VASP's. Its effect on the slabs is untested.", "warnings": ["Nothing tests how far the two crystals would react in time, or whether this interface could be grown. Other faces, endings or oxygen contents can give very different values."], "caution": "Some of these results are doubtful; see the notes after them.", "substrate": {"formula": "SiGe", "space_group": "F-43m", "lattice_lengths_A": [5.53, 5.53, 5.53], "face": "(110)", "cells_in_the_ending": 1, "outer_planes_before_relaxing": "SiGe, SiGe at 2.0 Å", "on_the_relaxed_bare_face": "each element's outermost atom lies at a depth of 0.0 Å for Ge and 0.8 Å for Si", "hse06_gap_eV": 1.01, "r2scan_rvv10_gap_without_spin_orbit_coupling_eV": 0.72, "spin_orbit_coupling_included": true, "bare_ionisation_energy_eV": 5.17, "bare_electron_affinity_eV": 4.16}, "film": {"formula": "NbGe2", "space_group": "P6_222", "lattice_lengths_A": [4.957, 4.957, 6.768], "face": "(10-10)", "cells_in_the_ending": 1, "outer_planes_before_relaxing": "Nb, Ge₂ at 0.7 Å, Ge at 1.4 Å, Nb₂ at 2.1 Å", "on_the_relaxed_bare_face": "each element's outermost atom lies at a depth of 0.0 Å for Nb and 0.2 Å for Ge", "note": "The lattice lengths are the unstrained crystal's, and the bare levels the strained film's.", "bare_work_function_eV": 3.8}, "fit": "2 cells of NbGe₂(10-10) on 3 of SiGe(110), with [0001] along [1-1-2], in 64.9 Å² and 132 atoms; the film is strained by +0.1% and −3.4% in the plane and +0.8% along its normal", "values": {"electron_barrier_eV": 0.85, "hole_barrier_eV": 0.16, "work_of_separation_J_per_m2": 2.19, "shortest_distance_across_A": 2.41, "interface_dipole_eV": -1.21}, "standard_errors": {"electron_barrier_eV": 0.2, "hole_barrier_eV": 0.2, "interface_dipole_eV": 0.2}, "definitions": {"electron_barrier_eV": "The substrate's conduction edge less the Fermi level.", "hole_barrier_eV": "The Fermi level less the substrate's valence edge.", "work_of_separation_J_per_m2": "The energy to part the interface into two relaxed slabs, with the film still strained.", "shortest_distance_across_A": "The shortest distance between an atom of the substrate and one of the film.", "interface_dipole_eV": "How far joining raises the film's levels against the substrate's, from where a common vacuum level puts them.", "standard_errors": "Rough allowances for tied endings, a field in a slab, charge in r²SCAN's bands or a semimetal's gap on the k-mesh. They aren't statistical, and leave out the method's own error."}, "search": ["the learned potential PET-MAD, with D3's dispersion, relaxed 32 placings of 2 pairs of endings, and has a work of separation of 2.39 J/m² for this one", "SiGe ends, before relaxing and in one cell of its face, in SiGe, SiGe at 2.0 Å", "NbGe₂ ends, before relaxing and in one cell of its face, in Nb, Ge₂ at 0.7 Å, Ge at 1.4 Å, Nb₂ at 2.1 Å", "the far face of SiGe, away from the interface, is capped with hydrogen, which the count of atoms includes", "NbGe₂ is chiral, and the search may have laid it in either hand"], "other_endings": ["in the same DFT with NbGe₂ ending in Ge₂, Ge at 0.7 Å, Nb₂ at 1.4 Å, Ge at 2.2 Å, which ranks 0.47 J/m² behind: electron barrier 0.87 eV, hole barrier 0.14 eV, dipole −0.41 eV and work of separation 1.72 J/m², with a bare work function of 4.62 eV for NbGe₂ and Ge–Si nearest across (its joined cell's furthest atom, of Ge, moved 0.58 Å; less sure, for states deep in a bare slab's gap)"], "bonding": "shortest distance across 2.41 Å (Nb–Ge, the film's atom first); contacts within 1.17 times their covalent radii and 0.7 Å of both atoms' shortest: Nb–Ge 3.1 per nm² at 2.41–2.68 Å, Ge–Si 3.1 per nm² at 2.46–2.48 Å, Ge–Ge 1.5 per nm² at 2.65 Å, Nb–Si 4.6 per nm² at 2.84–2.86 Å", "structure": {"cell_A": [[3.911, 5.53, 0.0], [-7.821, 5.53, 0.0], [0.0, 0.0, 50.4]], "symbols": "Ge Si Ge Si Ge Si Ge Si Ge Si Ge Si Ge Si Ge Si Ge Si Ge Si Ge Si Ge Si H H Ge Si Ge Si Ge Si Ge Si Ge Si Ge Si Ge Si Ge Si Ge Si Ge Si Ge Si Ge Si H H Ge Si Ge Si Ge Si Ge Si Ge Si Ge Si Ge Si Ge Si Ge Si Ge Si Ge Si Ge Si H H Ge Ge Ge Nb Nb Ge Ge Ge Nb Ge Ge Ge Nb Nb Ge Ge Ge Nb Ge Ge Ge Nb Nb Ge Ge Ge Nb Ge Ge Ge Nb Nb Ge Ge Ge Nb Ge Ge Ge Nb Nb Ge Ge Ge Nb Ge Ge Ge Nb Nb Ge Ge Ge Nb", "substrate_atoms": 78, "positions_from_the_learned_potential_A": [[-1.95, 8.28, 8.11], [0.01, 6.93, 8.09], [-3.9, 5.53, 10.03], [-5.86, 4.15, 10.03], [-1.95, 8.3, 11.98], [-3.91, 6.91, 11.98], [-3.91, 5.53, 13.93], [-1.96, 9.68, 13.93], [-1.96, 8.3, 15.89], [-3.91, 6.91, 15.89], [-3.91, 11.06, 17.85], [-1.96, 9.68, 17.85], [-1.96, 8.3, 19.8], [-3.91, 6.91, 19.8], [-3.91, 5.53, 21.76], [-1.96, 9.68, 21.76], [-1.96, 8.3, 23.71], [-3.91, 6.91, 23.71], [-3.89, 5.48, 25.6], [-1.95, 9.67, 25.69], [-1.9, 8.29, 27.67], [-3.9, 7.0, 27.43], [-3.96, 5.78, 29.37], [-2.02, 9.71, 29.62], [-1.95, 9.17, 6.85], [0.01, 6.05, 6.88], [-5.86, 8.28, 8.11], [-3.9, 6.93, 8.09], [-7.81, 5.53, 10.03], [1.96, 4.15, 10.03], [-5.86, 8.3, 11.98], [0.0, 1.38, 11.98], [0.0, 0.0, 13.93], [1.96, 4.15, 13.93], [1.96, 2.77, 15.89], [0.0, 1.38, 15.89], [-0.0, 5.53, 17.85], [1.96, 4.15, 17.85], [-5.87, 8.3, 19.8], [-0.0, 1.38, 19.8], [0.0, 0.0, 21.76], [1.96, 4.15, 21.76], [-5.87, 8.3, 23.71], [-0.0, 1.38, 23.71], [3.9, 5.51, 25.65], [1.93, 4.15, 25.67], [1.89, 2.71, 27.59], [-0.06, 1.33, 27.62], [3.84, 5.56, 29.64], [1.95, 4.02, 29.59], [1.96, 3.64, 6.85], [-3.9, 6.05, 6.88], [-1.95, 2.75, 8.11], [0.01, 1.4, 8.09], [0.01, 5.53, 10.03], [-1.95, 4.15, 10.03], [-1.95, 2.77, 11.98], [0.0, 6.91, 11.98], [-0.0, 5.53, 13.93], [-1.96, 4.15, 13.93], [-1.96, 2.77, 15.89], [-0.0, 6.91, 15.89], [-3.91, 5.53, 17.85], [-1.96, 4.15, 17.85], [-1.96, 2.77, 19.8], [0.0, 6.91, 19.8], [-0.0, 5.53, 21.76], [-1.96, 4.15, 21.76], [-1.96, 2.77, 23.71], [0.0, 6.91, 23.71], [-0.01, 5.55, 25.7], [-1.95, 4.12, 25.71], [-1.96, 2.78, 27.72], [0.02, 6.87, 27.72], [0.04, 5.49, 29.73], [-1.81, 3.86, 29.91], [-1.95, 3.64, 6.85], [0.01, 0.52, 6.88], [1.42, 6.62, 43.55], [-5.56, 8.5, 43.54], [-0.12, 2.03, 42.86], [3.43, 5.05, 42.09], [0.25, 4.54, 42.09], [-5.98, 6.18, 41.56], [2.18, 3.14, 40.71], [1.5, 6.45, 40.71], [-0.11, 2.03, 39.92], [3.49, 5.01, 39.28], [0.19, 4.58, 39.28], [-5.98, 6.17, 38.6], [1.51, 6.39, 37.81], [2.18, 3.19, 37.81], [-0.11, 2.03, 37.05], [0.24, 4.55, 36.35], [3.45, 5.03, 36.34], [-5.98, 6.17, 35.67], [1.56, 6.42, 34.93], [2.15, 3.16, 34.93], [-0.1, 2.01, 34.19], [3.46, 4.99, 33.53], [0.24, 4.59, 33.6], [-5.98, 6.16, 32.49], [2.1, 3.26, 31.95], [1.46, 6.33, 31.88], [-0.19, 2.08, 31.37], [-2.49, 9.39, 43.55], [-1.65, 5.74, 43.54], [-4.03, 4.79, 42.86], [-0.48, 7.81, 42.09], [-3.66, 7.3, 42.09], [-2.07, 3.41, 41.56], [-1.73, 5.91, 40.71], [-2.41, 9.21, 40.71], [-4.02, 4.79, 39.92], [-0.42, 7.77, 39.28], [-3.72, 7.34, 39.28], [-2.07, 3.41, 38.6], [-2.4, 9.15, 37.81], [-1.73, 5.96, 37.81], [-4.02, 4.79, 37.05], [-3.68, 7.32, 36.35], [-0.46, 7.8, 36.36], [-2.07, 3.41, 35.69], [-2.38, 9.17, 34.93], [-1.77, 5.94, 34.96], [-4.04, 4.8, 34.28], [-0.44, 7.77, 33.58], [-3.7, 7.35, 33.53], [-2.04, 3.36, 32.71], [-1.74, 6.0, 32.08], [-2.3, 8.98, 31.94], [-3.94, 4.71, 31.51]], "relaxed_positions_A": [[-1.95, 8.28, 8.11], [0.01, 6.93, 8.09], [-3.9, 5.53, 10.03], [-5.86, 4.15, 10.03], [-1.95, 8.3, 11.98], [-3.91, 6.91, 11.98], [-3.91, 5.53, 13.93], [-1.96, 9.68, 13.93], [-1.96, 8.3, 15.89], [-3.91, 6.91, 15.89], [-3.91, 11.06, 17.85], [-1.96, 9.68, 17.85], [-1.96, 8.3, 19.8], [-3.91, 6.91, 19.8], [-3.91, 5.53, 21.76], [-1.96, 9.68, 21.76], [-1.96, 8.3, 23.71], [-3.91, 6.91, 23.71], [-3.88, 5.47, 25.58], [-1.94, 9.65, 25.69], [-1.9, 8.28, 27.68], [-3.87, 6.94, 27.43], [-3.9, 5.67, 29.37], [-2.03, 9.76, 29.57], [-1.95, 9.17, 6.85], [0.01, 6.05, 6.88], [-5.86, 8.28, 8.11], [-3.9, 6.93, 8.09], [-7.81, 5.53, 10.03], [1.96, 4.15, 10.03], [-5.86, 8.3, 11.98], [0.0, 1.38, 11.98], [0.0, 0.0, 13.93], [1.96, 4.15, 13.93], [1.96, 2.77, 15.89], [0.0, 1.38, 15.89], [0.0, 5.53, 17.85], [1.96, 4.15, 17.85], [-5.87, 8.3, 19.8], [0.0, 1.38, 19.8], [0.0, 0.0, 21.76], [1.96, 4.15, 21.76], [-5.87, 8.3, 23.71], [0.0, 1.38, 23.71], [3.92, 5.51, 25.65], [1.95, 4.14, 25.68], [1.95, 2.68, 27.59], [-0.03, 1.34, 27.59], [3.84, 5.64, 29.65], [2.04, 4.0, 29.56], [1.96, 3.64, 6.85], [-3.9, 6.05, 6.88], [-1.95, 2.75, 8.11], [0.01, 1.4, 8.09], [0.01, 5.53, 10.03], [-1.95, 4.15, 10.03], [-1.95, 2.77, 11.98], [0.0, 6.91, 11.98], [0.0, 5.53, 13.93], [-1.96, 4.15, 13.93], [-1.96, 2.77, 15.89], [0.0, 6.91, 15.89], [-3.91, 5.53, 17.85], [-1.96, 4.15, 17.85], [-1.96, 2.77, 19.8], [0.0, 6.91, 19.8], [0.0, 5.53, 21.76], [-1.96, 4.15, 21.76], [-1.96, 2.77, 23.71], [0.0, 6.91, 23.71], [0.01, 5.55, 25.71], [-1.93, 4.12, 25.7], [-1.94, 2.8, 27.71], [0.05, 6.88, 27.74], [0.1, 5.41, 29.71], [-1.82, 3.88, 29.91], [-1.95, 3.64, 6.85], [0.01, 0.52, 6.88], [1.38, 6.69, 43.56], [-5.6, 8.56, 43.56], [-0.16, 2.09, 42.88], [3.39, 5.11, 42.11], [0.21, 4.6, 42.11], [-6.02, 6.24, 41.58], [2.14, 3.21, 40.73], [1.46, 6.51, 40.73], [-0.15, 2.09, 39.94], [3.45, 5.07, 39.29], [0.15, 4.64, 39.3], [-6.02, 6.24, 38.62], [1.47, 6.45, 37.83], [2.14, 3.26, 37.83], [-0.15, 2.09, 37.07], [0.2, 4.63, 36.34], [3.4, 5.08, 36.34], [-6.02, 6.23, 35.68], [1.53, 6.47, 34.91], [2.09, 3.24, 34.95], [-0.13, 2.05, 34.23], [3.41, 5.06, 33.49], [0.21, 4.63, 33.56], [-6.0, 6.21, 32.46], [2.04, 3.28, 31.94], [1.4, 6.33, 31.82], [-0.25, 2.08, 31.45], [-2.53, 9.45, 43.56], [-1.69, 5.8, 43.56], [-4.07, 4.86, 42.88], [-0.52, 7.88, 42.11], [-3.7, 7.37, 42.11], [-2.11, 3.48, 41.58], [-1.77, 5.97, 40.73], [-2.45, 9.27, 40.73], [-4.06, 4.85, 39.94], [-0.46, 7.84, 39.29], [-3.76, 7.41, 39.3], [-2.11, 3.47, 38.62], [-2.44, 9.22, 37.83], [-1.77, 6.02, 37.83], [-4.06, 4.85, 37.07], [-3.71, 7.4, 36.35], [-0.51, 7.86, 36.36], [-2.11, 3.46, 35.7], [-2.42, 9.24, 34.91], [-1.81, 6.01, 34.92], [-4.07, 4.89, 34.32], [-0.46, 7.85, 33.56], [-3.79, 7.44, 33.52], [-2.05, 3.42, 32.74], [-1.83, 6.17, 32.05], [-2.3, 8.91, 31.86], [-3.97, 4.73, 31.59]], "largest_force_eV_per_A": 0.051}, "notes_on_the_results": {"warnings": ["Alone, the slab of SiGe has states deep in its gap, as a face that isn't fully reconstructed does. Its bare levels, the dipole and the work may therefore be far from a real surface's, and so may the line-up where the crystals hardly bond.", "The Fermi level has reached r²SCAN's own valence band, whose carriers hold it back, so the barriers are less sure. The edges are read just behind the relaxed atoms."]}, "run_times": ["structure search with the learned potential PET-MAD and D3 (132 atoms): 306 s on 16 vCPUs (AMD EPYC).", "r²SCAN+rVV10 potentials and edges of a bulk crystal in our DFT code (2 atoms): 3 s on 16 vCPUs (AMD EPYC).", "HSE06 band edges of a bulk crystal in our DFT code (2 atoms): 4 s on 16 vCPUs (AMD EPYC).", "r²SCAN+rVV10 relaxation of a slab in our DFT code, 5 runs (54 to 132 atoms): 75 to 338 s each on 16 vCPUs (AMD EPYC, Intel Xeon).", "r²SCAN+rVV10 single point of a slab in our DFT code, 2 runs (132 atoms): 193 to 223 s each on 60 vCPUs (Intel Xeon).", "r²SCAN+rVV10 single point of a slab in our DFT code, 3 runs (54 to 78 atoms): 73 to 127 s each on 16 vCPUs (AMD EPYC, Intel Xeon)."]}